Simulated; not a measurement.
{"series": "Adsorption of the compounds MCl5 on a free monolayer of MoS₂", "what_changes": "the central atom M", "about": "These values are gathered from the members' own records, and the series may have further members that aren't given here. A pair of members is compared in the methods that have both. The methods disagree on it if two put it in opposite orders, each by more than any stated margin, and it's otherwise too close to tell if one is within that margin. Signs are counted likewise. A percentage is null where the mean size is within the margin. Agreement between methods doesn't show that they're right.", "quantities": [{"quantity": "adsorption energy, in eV", "methods_and_checks": ["Plane-wave PAW DFT, with one adsorbate in a periodic slab's cell. A learned potential proposed the poses, r²SCAN+rVV10 relaxed the best, and the other functionals took its lowest structure, which they relaxed again on metals and left as it was elsewhere, so another form may be lower in them. Each value is for the lowest structure found in which the adsorbate stays whole, counted from the clean slab and the free adsorbate, and is negative for binding. A member that reacted in every start, or in effect in its lowest structure, is missing. Reactions weren't searched for and no barrier was calculated, so a member with no remark on a lower product may be only metastable too. Members can also differ in their cell, as each one's coverage shows, and unlike surfaces in their slab's thickness and in how fully they're ended."], "members": [{"member": "NbCl5", "note": "0.7 per nm²; no bond to the surface; its class is unchecked against measurements", "r²SCAN+rVV10": -0.46, "rev-vdW-DF2": -0.44, "RPBE-D3": -0.53, "HSE06-D3": -0.83, "ωB97M-V": -0.59}, {"member": "MoCl5", "note": "0.7 per nm²; no bond to the surface; its class is unchecked against measurements", "r²SCAN+rVV10": -0.49, "rev-vdW-DF2": -0.48, "RPBE-D3": -0.57, "HSE06-D3": -0.8, "ωB97M-V": -0.56}, {"member": "TaCl5", "note": "0.7 per nm²; no bond to the surface; its class is unchecked against measurements", "r²SCAN+rVV10": -0.45, "rev-vdW-DF2": -0.43, "RPBE-D3": -0.51, "HSE06-D3": -0.84, "ωB97M-V": -0.59}, {"member": "WCl5", "note": "0.7 per nm²; no bond to the surface; its class is unchecked against measurements", "r²SCAN+rVV10": -0.47, "rev-vdW-DF2": -0.45, "RPBE-D3": -0.55, "HSE06-D3": -0.8, "ωB97M-V": -0.56}], "agreement": {"margin": 0.05, "all methods": {"on_each_member's_sign": {"agree": 4, "disagree": 0}, "on_each_pair's_order": {"agree": 0, "disagree": 0, "too_close_to_tell": 6}}, "rev-vdW-DF2 against r²SCAN+rVV10": {"on_each_member's_sign": {"agree": 4, "disagree": 0}, "on_each_pair's_order": {"agree": 0, "disagree": 0, "too_close_to_tell": 6}, "mean_difference": 0.0175, "mean_absolute_difference_as_percent_of_the_mean_size": 3.7, "mean_absolute_difference_in_changes_between_members_as_percent_of_their_mean_size": null}, "RPBE-D3 against r²SCAN+rVV10": {"on_each_member's_sign": {"agree": 4, "disagree": 0}, "on_each_pair's_order": {"agree": 0, "disagree": 0, "too_close_to_tell": 6}, "mean_difference": -0.0725, "mean_absolute_difference_as_percent_of_the_mean_size": 15.5, "mean_absolute_difference_in_changes_between_members_as_percent_of_their_mean_size": null}, "HSE06-D3 against r²SCAN+rVV10": {"on_each_member's_sign": {"agree": 4, "disagree": 0}, "on_each_pair's_order": {"agree": 0, "disagree": 0, "too_close_to_tell": 6}, "mean_difference": -0.35, "mean_absolute_difference_as_percent_of_the_mean_size": 74.9, "mean_absolute_difference_in_changes_between_members_as_percent_of_their_mean_size": null}, "ωB97M-V against r²SCAN+rVV10": {"on_each_member's_sign": {"agree": 4, "disagree": 0}, "on_each_pair's_order": {"agree": 0, "disagree": 0, "too_close_to_tell": 6}, "mean_difference": -0.108, "mean_absolute_difference_as_percent_of_the_mean_size": 23.0, "mean_absolute_difference_in_changes_between_members_as_percent_of_their_mean_size": null}}}]}